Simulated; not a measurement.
{"formula": "Pd6Au5In", "space_group": "Cmmm", "property": "plasma frequency and Fermi velocity", "method": {"name": "r²SCAN", "program": "The DFT code and BoltzTraP2 26.3.1", "known_error": "In our tests on 28 metals, its plasma frequencies missed the measured ones by 13% in the median and were mostly too high, most of all in the magnets Fe and FeSn, at 1.7 and 2.6 times the measured."}, "notes": ["BoltzTraP2 interpolated the bands from 1254 irreducible k-points. The sums over the Fermi surface are at 300 K, without spin–orbit coupling. The plasma frequency is Drude's, unscreened. All electrons are taken to have one mean free path λ, which isn't calculated. Correlations that make electrons heavier are left out."], "values": {"plasma_frequency_eV": 5.67, "rms_fermi_velocity_1e5_m_per_s": 8.57, "resistivity_times_mean_free_path_1e-16_ohm_m2": 13.8, "lowest_plasma_frequency_eV": 5.4, "highest_plasma_frequency_eV": 5.87, "resistivity_times_mean_free_path_along_best_axis_1e-16_ohm_m2": 13.1, "resistivity_times_mean_free_path_along_worst_axis_1e-16_ohm_m2": 14.8}, "structure": {"cell": {"a": 4.244, "b": 12.695, "c": 7.288}, "sites": [["Pd", "4k", 0, 0, 0.2556], ["Pd", "8n", 0, 0.3348, 0.2502], ["Au", "2b", 0.5, 0, 0], ["Au", "4i", 0, 0.1659, 0], ["Au", "4j", 0, 0.1697, 0.5], ["In", "2c", 0.5, 0, 0.5]], "relaxed_in": "r²SCAN", "starting_structure": "a guess, made by putting other elements into a known structure and scaling its cell"}, "ground_state": {"method": "r²SCAN", "program": "dft", "energy_above_hull_meV_per_atom": 1, "magnetic_order": "none"}, "notes_on_the_results": {"notes": ["The plasma frequency is 5.87 eV along c, 5.74 along a and 5.40 along b, with a root mean square of 5.67. On their own k-mesh, these sums have 0.27 states per eV and atom at the Fermi level.", "The resistivity times λ is 13.1 × 10⁻¹⁶ Ω m² along c, 13.7 along a and 14.8 along b, with a harmonic mean of 13.8."]}, "run_times": {"this_property": ["r²SCAN single point with band energies, 8 runs (12 atoms, 216 k-points): from 19 s (bands at 83 k-points) to 51 s (bands at 320 k-points) on 16 vCPUs (Intel Xeon), summing to 4.9 min.", "BoltzTraP2, band interpolation and Boltzmann transport, 4 runs (12 atoms, 9 bands): from 12 s (83 irreducible k-points) to 20 s (1,254 irreducible k-points) on 4 vCPUs (Intel Xeon), summing to 66 s.", "Together these used 83 vCPU-minutes."]}}